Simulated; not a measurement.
{"formula": "Cs2HfGe3O9", "space_group": "P6_3/m", "property": "phonon spectrum", "method": {"name": "harmonic phonons by finite displacements in r²SCAN", "program": "The DFT code for the forces and phonopy 4.13 for the interpolation, with our own scripts for the force constants and sums", "known_error": "In our tests of r²SCAN on insulators without moments, the highest optical frequency at Γ, without any longitudinal shift, was typically 1.3% from the measured one (91 crystals) and the entropy at 298 K 1.2% (62), with nine in ten within about 6 and 4%, but one soft polar mode was 30% too low."}, "notes": ["The force constants are from frozen waves at 4 distinct wavevectors, on a superlattice that is at least 14 Å across.", "The LO–TO splitting is from Born charges and ε∞ found by perturbation theory with r²SCAN.", "The sums over the modes are given whether or not the crystal survives to each temperature, and leave out anharmonicity and thermal expansion.", "An instability between the calculated wavevectors could be missed, as could a weak one to a uniform strain.", "The Debye temperature is that of a Debye spectrum with the same mean frequency, and can lie far from the usual one, which rests on the sound waves.", "The dispersion's lines are in the reciprocal axes of the conventional cell, and run from Γ up to the wave that doubles the primitive cell. A point with * is interpolated, which is least sure for the lowest branches, and can make a real mode imaginary. At ζ = 0 the longitudinal modes have their shift for that direction.", "The values leave out spin–orbit coupling.", "The remaining notes are on the crystal's structure and ground state.", "The gap in r²SCAN is typically 20 to 30% too narrow, by our tests."], "structure": {"cell": {"a": 7.364, "c": 10.662}, "sites": [["Cs", "4f", "1/3", "2/3", 0.0591], ["Hf", "2b", 0, 0, 0], ["Ge", "6h", 0.3777, 0.1397, 0.25], ["O", "6h", 0.4937, 0.4164, 0.25], ["O", "12i", 0.0366, 0.7893, 0.6113]], "relaxed_in": "r²SCAN", "starting_structure": "a guess, made by putting other elements into another crystal's structure, and relaxing or resizing it with learned potentials"}, "values": {"has_imaginary_modes": false, "highest_frequency_cm-1": 961, "optical_frequencies_at_gamma_cm-1": [54, 54, 56, 62, 62, 64, 64, 69, 70, 72, 73, 73, 85, 85, 102, 102, 114, 118, 118, 120, 122, 125, 125, 146, 149, 149, 158, 158, 170, 170, 179, 202, 202, 202, 203, 217, 217, 230, 240, 267, 267, 273, 273, 274, 276, 276, 286, 286, 291, 333, 333, 349, 349, 361, 365, 378, 382, 382, 382, 382, 407, 410, 450, 486, 489, 503, 503, 504, 504, 767, 767, 776, 776, 782, 786, 786, 807, 807, 819, 819, 866, 887, 887, 890, 890, 929, 961], "frequencies_at_zone_boundary_cm-1": {"M": [29, 43, 49, 51, 55, 55, 57, 59, 60, 62, 64, 66, 68, 71, 75, 76, 84, 85, 95, 103, 111, 115, 123, 124, 128, 135, 142, 144, 147, 160, 160, 160, 170, 175, 188, 199, 202, 206, 206, 226, 244, 256, 257, 265, 274, 278, 284, 284, 293, 296, 303, 313, 325, 331, 356, 356, 367, 371, 372, 384, 384, 394, 397, 401, 418, 423, 487, 487, 500, 503, 520, 523, 751, 766, 776, 782, 786, 786, 806, 808, 819, 819, 862, 873, 885, 890, 891, 896, 923, 950], "A": [42, 42, 42, 42, 57, 57, 63, 63, 63, 63, 70, 70, 79, 79, 79, 79, 84, 84, 106, 106, 106, 106, 136, 136, 142, 142, 142, 142, 144, 144, 163, 163, 163, 163, 209, 209, 209, 209, 232, 232, 235, 235, 268, 268, 268, 268, 281, 281, 281, 281, 293, 293, 342, 342, 342, 342, 369, 369, 382, 382, 383, 383, 383, 383, 439, 439, 488, 488, 503, 503, 503, 503, 771, 771, 771, 771, 786, 786, 813, 813, 813, 813, 879, 879, 889, 889, 889, 889, 950, 950], "L": [46, 46, 54, 54, 57, 57, 58, 58, 59, 59, 62, 62, 72, 72, 79, 79, 90, 90, 104, 104, 113, 113, 120, 120, 129, 129, 135, 135, 145, 145, 170, 170, 173, 173, 187, 187, 213, 213, 217, 217, 250, 250, 260, 260, 276, 276, 286, 286, 294, 294, 305, 305, 333, 333, 348, 348, 368, 368, 375, 375, 388, 388, 410, 410, 416, 416, 488, 488, 501, 501, 520, 520, 761, 761, 771, 771, 786, 786, 812, 812, 814, 814, 872, 872, 890, 890, 894, 894, 937, 937]}, "dispersion_cm-1": {"(ζ, 0, 0)": {"ζ = 0": [0, 0, 0, 54, 54, 56, 62, 62, 64, 64, 69, 70, 72, 73, 81, 85, 85, 102, 102, 114, 118, 118, 120, 122, 125, 125, 146, 149, 152, 158, 158, 170, 170, 179, 202, 202, 202, 203, 217, 228, 230, 240, 267, 267, 273, 274, 276, 276, 286, 286, 291, 309, 333, 349, 349, 361, 365, 367, 378, 382, 382, 382, 382, 407, 410, 450, 486, 489, 503, 504, 504, 532, 767, 776, 776, 782, 786, 786, 807, 807, 819, 819, 852, 866, 887, 890, 890, 890, 929, 961], "ζ = 1/4*": [33, 34, 41, 53, 55, 56, 58, 60, 62, 63, 64, 67, 71, 73, 75, 80, 82, 88, 98, 107, 112, 122, 124, 126, 128, 131, 138, 146, 151, 156, 160, 165, 172, 174, 198, 202, 202, 204, 205, 227, 243, 248, 264, 267, 270, 275, 277, 285, 286, 293, 297, 306, 332, 343, 352, 359, 365, 369, 374, 382, 384, 387, 395, 405, 406, 441, 487, 488, 502, 504, 511, 529, 762, 767, 776, 782, 786, 786, 806, 807, 819, 819, 856, 870, 887, 890, 890, 893, 926, 956], "ζ = 1/2": [29, 43, 49, 51, 55, 55, 57, 59, 60, 62, 64, 66, 68, 71, 75, 76, 84, 85, 95, 103, 111, 115, 123, 124, 128, 135, 142, 144, 147, 160, 160, 160, 170, 175, 188, 199, 202, 206, 206, 226, 244, 256, 257, 265, 274, 278, 284, 284, 293, 296, 303, 313, 325, 331, 356, 356, 367, 371, 372, 384, 384, 394, 397, 401, 418, 423, 487, 487, 500, 503, 520, 523, 751, 766, 776, 782, 786, 786, 806, 808, 819, 819, 862, 873, 885, 890, 891, 896, 923, 950]}, "(ζ, ζ, 0)": {"ζ = 0": [0, 0, 0, 54, 54, 56, 62, 62, 64, 64, 69, 70, 72, 73, 81, 85, 85, 102, 102, 114, 118, 118, 120, 122, 125, 125, 146, 149, 152, 158, 158, 170, 170, 179, 202, 202, 202, 203, 217, 228, 230, 240, 267, 267, 273, 274, 276, 276, 286, 286, 291, 309, 333, 349, 349, 361, 365, 367, 378, 382, 382, 382, 382, 407, 410, 450, 486, 489, 503, 504, 504, 532, 767, 776, 776, 782, 786, 786, 807, 807, 819, 819, 852, 866, 887, 890, 890, 890, 929, 961], "ζ = 1/3*": [42, 42, 47, 52, 52, 53, 58, 58, 58, 61, 61, 64, 68, 68, 69, 83, 83, 87, 104, 104, 114, 124, 124, 124, 126, 126, 137, 147, 150, 150, 156, 156, 173, 173, 186, 197, 202, 207, 214, 214, 253, 261, 261, 269, 277, 277, 282, 282, 297, 299, 299, 319, 319, 319, 360, 360, 363, 370, 370, 383, 383, 396, 401, 412, 414, 414, 488, 488, 497, 504, 522, 522, 750, 770, 770, 783, 786, 786, 807, 807, 819, 819, 871, 874, 874, 893, 894, 894, 923, 949], "ζ = 1/2": [29, 43, 49, 51, 55, 55, 57, 59, 60, 62, 64, 66, 68, 71, 75, 76, 84, 85, 95, 103, 111, 115, 123, 124, 128, 135, 142, 144, 147, 160, 160, 160, 170, 175, 188, 199, 202, 206, 206, 226, 244, 256, 257, 265, 274, 278, 284, 284, 293, 296, 303, 313, 325, 331, 356, 356, 367, 371, 372, 384, 384, 394, 397, 401, 418, 423, 487, 487, 500, 503, 520, 523, 751, 766, 776, 782, 786, 786, 806, 808, 819, 819, 862, 873, 885, 890, 891, 896, 923, 950]}, "(0, 0, ζ)": {"ζ = 0": [0, 0, 0, 54, 54, 56, 62, 62, 64, 64, 69, 72, 73, 73, 74, 85, 85, 102, 102, 114, 118, 118, 120, 122, 125, 125, 149, 149, 150, 158, 158, 170, 170, 179, 202, 202, 202, 217, 217, 230, 240, 245, 267, 267, 273, 273, 276, 276, 286, 286, 291, 299, 333, 333, 349, 349, 361, 365, 378, 382, 382, 382, 382, 410, 413, 450, 486, 489, 503, 503, 504, 504, 767, 767, 776, 776, 786, 786, 807, 807, 819, 819, 866, 887, 887, 890, 890, 902, 929, 961], "ζ = 1/4*": [22, 22, 39, 52, 52, 57, 63, 63, 64, 64, 67, 72, 74, 74, 76, 92, 92, 93, 93, 101, 114, 114, 125, 132, 133, 133, 147, 147, 149, 159, 159, 161, 168, 168, 204, 204, 215, 215, 217, 231, 238, 243, 267, 267, 271, 271, 278, 278, 284, 284, 291, 297, 336, 336, 347, 347, 364, 368, 377, 383, 383, 383, 383, 395, 427, 447, 487, 489, 503, 503, 504, 504, 768, 768, 775, 775, 786, 786, 809, 809, 818, 818, 869, 888, 888, 889, 889, 893, 937, 958], "ζ = 1/2": [42, 42, 42, 42, 57, 57, 63, 63, 63, 63, 70, 70, 79, 79, 79, 79, 84, 84, 106, 106, 106, 106, 136, 136, 142, 142, 142, 142, 144, 144, 163, 163, 163, 163, 209, 209, 209, 209, 232, 232, 235, 235, 268, 268, 268, 268, 281, 281, 281, 281, 293, 293, 342, 342, 342, 342, 369, 369, 382, 382, 383, 383, 383, 383, 439, 439, 488, 488, 503, 503, 503, 503, 771, 771, 771, 771, 786, 786, 813, 813, 813, 813, 879, 879, 889, 889, 889, 889, 950, 950]}}, "density_of_states": {"bin_width_cm-1": 50, "percent_of_modes": [3, 18, 11, 7, 6, 10, 5, 9, 4, 3, 4, 0, 0, 0, 0, 7, 4, 7, 2, 0]}, "mean_frequency_cm-1": 347, "mean_frequency_by_element_cm-1": {"Cs": 64, "Hf": 158, "Ge": 303, "O": 446}, "debye_temperature_of_the_mean_frequency_K": 667, "widest_gap_cm-1": 218, "branch_groups": [{"branches": 66, "range_cm-1": [0, 450], "kinetic_energy_percent": {"O": 51, "Ge": 22, "Cs": 18}}, {"branches": 2, "range_cm-1": [486, 489], "kinetic_energy_percent": {"O": 93}}, {"branches": 4, "range_cm-1": [497, 532], "kinetic_energy_percent": {"O": 61, "Ge": 39}}, {"branches": 6, "range_cm-1": [750, 787], "kinetic_energy_percent": {"O": 89, "Ge": 11}}, {"branches": 4, "range_cm-1": [806, 819], "kinetic_energy_percent": {"O": 84, "Ge": 16}}, {"branches": 6, "range_cm-1": [852, 902], "kinetic_energy_percent": {"O": 95}}, {"branches": 2, "range_cm-1": [923, 961], "kinetic_energy_percent": {"O": 91}}], "zero_point_energy_meV_per_atom": 64.6, "vibrational_free_energy_meV_per_atom": {"50 K": 64, "100 K": 61, "200 K": 47, "298 K": 25, "600 K": -78, "1000 K": -270}, "vibrational_entropy_J_per_K_mol_atoms": {"50 K": 3.3, "100 K": 8.7, "200 K": 17.9, "298 K": 24.9, "600 K": 39.8, "1000 K": 51.8}, "isochoric_heat_capacity_J_per_K_mol_atoms": {"50 K": 5.5, "100 K": 10.3, "200 K": 16.0, "298 K": 19.1, "600 K": 22.9, "1000 K": 24.1}, "isochoric_specific_heat_at_298_K_J_per_g_K": 0.356, "mean_on_site_force_constant_N_per_m": {"Cs": 35, "Hf": 373, "Ge": 596, "O": 262}, "rms_displacement_along_one_axis_at_298_K_Å": {"Cs": 0.126, "Hf": 0.072, "Ge": 0.074, "O": 0.118}, "rms_displacement_along_one_axis_at_0_K_Å": {"Cs": 0.046, "Hf": 0.03, "Ge": 0.036, "O": 0.064}, "rms_displacement_by_axis_at_298_K_Å": {"Cs": {"c": 0.124, "perpendicular to c": 0.127}, "Hf": {"c": 0.064, "perpendicular to c": 0.076}, "Ge": {"c": 0.077, "perpendicular to c": 0.073}, "O": {"c": 0.129, "perpendicular to c": 0.112}}}, "ground_state": {"method": "r²SCAN", "program": "dft", "energy_above_hull_meV_per_atom": 0, "magnetic_order": "none"}, "notes_on_the_results": {"notes": ["The optical frequencies at Γ are without the shift of the longitudinal modes, which takes none above the highest.", "The zone's boundary is listed only where a wave doubles the cell. The softest mode there has 50% of its kinetic energy on O and 35% on Hf. O moves furthest."]}, "run_times": {"this_property": ["r²SCAN single point (30 atoms, 48 k-points): 63 s on 4 vCPUs (Intel Xeon).", "r²SCAN single point, 76 runs: from 10 s (30 atoms, 48 k-points) to 1.7 min (60 atoms, 24 k-points) on 16 vCPUs, summing to 56 min.", "r²SCAN DFPT permittivity and Born charges with their ground state (30 atoms, 3×3×3 k-mesh, further k-points of its own for the field's response): 28 s on 16 vCPUs (Intel Xeon).", "phonopy, phonon spectrum and thermal properties from given force constants (30 atoms): 8 s on 4 vCPUs (AMD EPYC).", "phonopy, phonon density of states from given force constants (30 atoms): 4 s on 4 vCPUs (AMD EPYC).", "phonopy, phonon dispersion from given force constants (30 atoms): 2 s on 4 vCPUs (AMD EPYC).", "Together these used 15 vCPU-hours."]}}